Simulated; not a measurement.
{"series": "Local modes of Sr_Hf–H_i(-1) across hosts", "what_changes": "the host", "about": "These values are gathered from the members' own records, and the series may have further members that aren't given here. A pair of members is compared in the methods that have both. The methods disagree on it if two put it in opposite orders, each by more than any stated margin, and it's otherwise too close to tell if one is within that margin. Signs are counted likewise. A percentage is null where the mean size is within the margin. Agreement between methods doesn't show that they're right.", "quantities": [{"quantity": "the harmonic wavenumber of the highest local vibrational mode of the defect's light atoms and their neighbours, in cm⁻¹", "methods_and_checks": ["Plane-wave PAW DFT in VASP, by finite displacements, in cells of 64 to 224 sites. Each method relaxes the defect itself, on one fixed lattice. A mode counts as local only outside the host's phonon bands, so a defect with none may still vibrate faster than one whose mode lies in a gap between them. Another method's value is for the mode that is highest in r²SCAN, though it may not be that method's own highest. It's r²SCAN's value times their ratio, which may be from a smaller cell or fewer k-points. A small v is a vacancy. For modes of H, r²SCAN passed a check against 43 measured lines, mostly stretches, in Si, Ge, III–V and II–VI compounds and oxides. Taking the anharmonic fundamental where one is given, it was 3.3% off on average and 12% at worst, and its changes between defects in one host were 15% off, with the right sign in all 61 that were over 3%. Ten of those stretches have only a harmonic value, which was 5% too high on average. With the same anharmonic shifts, HSE06 was about 4% off (mostly too high), PBEsol 6% (mostly too low) and RPBE 3%."], "members": [{"member": "Hf₀.₅Zr₀.₅O₂ in hafnia's polar orthorhombic form, with Hf and Zr in alternate (001) planes", "note": "In r²SCAN it lies 361% above the host's phonon bands. The light atom with the largest share is H (94%), which is nearest to O at 0.97 Å and Zr at 2.41 Å.", "r²SCAN": 3613.0, "HSE06": 3685.0, "PBEsol": 3399.0, "RPBE": 3526.0}, {"member": "monoclinic HfO₂", "note": "In r²SCAN it lies 340% above the host's phonon bands. The light atom with the largest share is H (94%), which is nearest to O at 0.97 Å and Hf at 2.37 Å.", "r²SCAN": 3610.0, "HSE06": 3673.0, "PBEsol": 3388.0, "RPBE": 3535.0}, {"member": "polar orthorhombic HfO₂", "note": "In r²SCAN it lies 356% above the host's phonon bands. The light atom with the largest share is H (94%), which is nearest to O at 0.97 Å and Sr at 2.41 Å. Its form may be metastable in r²SCAN.", "r²SCAN": 3586.0, "HSE06": 3664.0, "PBEsol": 3383.0, "RPBE": 3486.0}], "agreement": {"margin": 10.0, "all methods": {"on_each_member's_sign": {"agree": 3, "disagree": 0}, "on_each_pair's_order": {"agree": 1, "disagree": 0, "too_close_to_tell": 2}}, "HSE06 against r²SCAN": {"on_each_member's_sign": {"agree": 3, "disagree": 0}, "on_each_pair's_order": {"agree": 1, "disagree": 0, "too_close_to_tell": 2}, "mean_difference": 71.0, "mean_absolute_difference_as_percent_of_the_mean_size": 2.0, "mean_absolute_difference_in_changes_between_members_as_percent_of_their_mean_size": 55.6}, "PBEsol against r²SCAN": {"on_each_member's_sign": {"agree": 3, "disagree": 0}, "on_each_pair's_order": {"agree": 1, "disagree": 0, "too_close_to_tell": 2}, "mean_difference": -213.0, "mean_absolute_difference_as_percent_of_the_mean_size": 5.9, "mean_absolute_difference_in_changes_between_members_as_percent_of_their_mean_size": 70.4}, "RPBE against r²SCAN": {"on_each_member's_sign": {"agree": 3, "disagree": 0}, "on_each_pair's_order": {"agree": 2, "disagree": 0, "too_close_to_tell": 1}, "mean_difference": -87.3, "mean_absolute_difference_as_percent_of_the_mean_size": 2.4, "mean_absolute_difference_in_changes_between_members_as_percent_of_their_mean_size": 92.6}}}]}